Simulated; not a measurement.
{"series": "Ti in silicides, on a non-metal's site", "what_changes": "the host", "about": "These values are gathered from the members' own records, and the series may have further members that aren't given here. A pair of members is compared in the methods that have both. The methods disagree on it if two put it in opposite orders, each by more than any stated margin, and it's otherwise too close to tell if one is within that margin. Signs are counted likewise. A percentage is null where the mean size is within the margin. Agreement between methods doesn't show that they're right.", "quantities": [{"quantity": "the solution energy from the guest's element, with the replaced atom going to its own pure element, in eV", "methods_and_checks": [{"for": ["VSi₂ (Si site)", "CoSi (Si site)"], "about": "The other methods are single points. These solution energies haven't been checked against measurements."}, {"for": ["CoSi₂ (Si site)", "NiSi (Si site)", "NiSi₂ (Si site)", "Ni₂Si (Si site)", "Ni₃Si (Si site)", "ZrSi₂ (Si site)", "NbSi₂ (Si site)", "MoSi₂ (Si site)", "Mo₃Si (Si site)", "CsCl-type RuSi (Si site)", "RhSi (Si site)", "Pd₂Si (Si site)", "TaSi₂ (Si site)", "WSi₂ (Si site)", "IrSi (Si site)"], "about": "Calculated in the DFT code at 0 K, at r²SCAN's structures, which began from a learned potential's search. The other methods are single points. These solution energies haven't been checked against measurements."}], "members": [{"member": "VSi₂ (Si site)"}, {"member": "CoSi (Si site)"}, {"member": "CoSi₂ (Si site)", "r²SCAN": -0.12, "PBEsol": 0.03, "RPBE": -0.2, "optB86b-vdW": -0.25}, {"member": "NiSi (Si site)", "r²SCAN": 0.54, "PBEsol": 0.75, "RPBE": 0.56, "optB86b-vdW": 0.55}, {"member": "NiSi₂ (Si site)", "r²SCAN": -0.66, "PBEsol": -0.4, "RPBE": -0.56, "optB86b-vdW": -0.62}, {"member": "Ni₂Si (Si site)", "r²SCAN": 0.51, "PBEsol": 0.7, "RPBE": 0.52, "optB86b-vdW": 0.45}, {"member": "Ni₃Si (Si site)", "r²SCAN": 0.14, "PBEsol": 0.3, "RPBE": 0.09, "optB86b-vdW": 0.01}, {"member": "ZrSi₂ (Si site)", "r²SCAN": 0.52, "PBEsol": 0.78, "RPBE": 0.61, "optB86b-vdW": 0.64}, {"member": "NbSi₂ (Si site)", "r²SCAN": 0.94, "PBEsol": 1.2, "RPBE": 0.98, "optB86b-vdW": 0.95}, {"member": "MoSi₂ (Si site)", "note": "Its own record lists a doubt.", "r²SCAN": 0.84, "PBEsol": 1.12, "RPBE": 0.89, "optB86b-vdW": 0.81}, {"member": "Mo₃Si (Si site)", "r²SCAN": 1.25, "PBEsol": 1.42, "RPBE": 1.18, "optB86b-vdW": 1.14}, {"member": "CsCl-type RuSi (Si site)", "r²SCAN": -1.1, "PBEsol": -0.63, "RPBE": -0.74, "optB86b-vdW": -0.88}, {"member": "RhSi (Si site)", "r²SCAN": 0.99, "PBEsol": 1.25, "RPBE": 0.98, "optB86b-vdW": 0.95}, {"member": "Pd₂Si (Si site)", "r²SCAN": 0.53, "PBEsol": 0.8, "RPBE": 0.53, "optB86b-vdW": 0.53}, {"member": "TaSi₂ (Si site)", "r²SCAN": 0.86, "PBEsol": 1.1, "RPBE": 0.88, "optB86b-vdW": 0.84}, {"member": "WSi₂ (Si site)", "note": "Its own record lists a doubt.", "r²SCAN": 0.89, "PBEsol": 1.15, "RPBE": 0.91, "optB86b-vdW": 0.84}, {"member": "IrSi (Si site)", "r²SCAN": 0.38, "PBEsol": 0.67, "RPBE": 0.43, "optB86b-vdW": 0.35}]}]}